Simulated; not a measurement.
{"formula": "Fr2PdH4", "space_group": "P4_2/mnm", "property": "Bader charges", "method": {"name": "r²SCAN+rVV10, with Bader's analysis of the density", "program": "our DFT code", "known_error": "In our tests on over 100 crystals, our DFT code's and VASP's mean charges of an element differed by 0.01 e in the median, and by about 0.3 e at most, in perchlorates, where our DFT code's match a calculation with all the electrons."}, "notes": ["A Bader charge is not an oxidation state: in a salt it's usually smaller, and in an alloy it also counts how the atoms share the space.", "Our own script averages the atoms' charges, and gives any maximum of the density on a bond between two like atoms of a non-metal or metalloid to those atoms.", "The values leave out spin–orbit coupling.", "The remaining notes are on the crystal's structure and ground state.", "Nearly all the compounds of Fr from which the hull is built are copies of like elements' compounds, so a missing competing phase is likelier than usual.", "The gap in r²SCAN+rVV10 is typically 20 to 30% too narrow, by our tests."], "structure": {"cell": {"a": 6.254, "c": 8.87}, "sites": [["Fr", "4d", 0, 0.5, 0.25], ["Pd", "2a", 0, 0, 0], ["H", "4e", 0, 0, 0.1857], ["H", "4f", 0.1864, 0.1864, 0]], "relaxed_in": "r²SCAN+rVV10", "starting_structure": "a guess, made by putting other elements into another crystal's structure, with its cell estimated from like compounds, by learned potentials and a fit to DFT's volumes"}, "values": {"mean_charges_e": {"Fr": 0.8, "Pd": -0.08, "H": -0.38}, "mean_basin_volumes_Å3": {"Fr": 44.2, "Pd": 26.8, "H": 11.2}}, "ground_state": {"method": "r²SCAN+rVV10", "program": "our DFT code", "energy_above_hull_meV_per_atom": 0, "magnetic_order": "none"}, "notes_on_the_results": {"notes": ["The basins leave out 8% of the cell, where the density is under 0.001 electrons per bohr³."]}, "run_times": {"this_property": ["Our DFT code, r²SCAN+rVV10 single point with Bader charges (14 atoms, 108 k-points): 42 s on 4 vCPUs (AMD EPYC)."]}}